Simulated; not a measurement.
{"series": "Core-level shifts of the host's atoms around a guest on a site of Si next to C on a site of O in α-quartz SiO₂", "what_changes": "the guest and the charge, and with them at times the shape or the kind of site", "about": "These values are gathered from the members' own records, and the series may have further members that aren't given here. A pair of members is compared in the methods that have both. The methods disagree on it if two put it in opposite orders, each by more than any stated margin, and it's otherwise too close to tell if one is within that margin. Signs are counted likewise. A percentage is null where the mean size is within the margin. Agreement between methods doesn't show that they're right.", "quantities": [{"quantity": "the O 1s shift of any O that is bonded to H, or else of the defect's own O, or else of the one whose bonds it changes most, or if our count of bonds finds none, of the one within 5.5 Å that has the largest initial-state shift, against its own site in the perfect crystal (or, if it's on none, the mean of the sites), in eV", "methods_and_checks": ["Each is a ΔSCF shift in VASP, with a whole core hole, on r²SCAN's structure in a cell of 144 sites, and is positive for a higher binding energy. A small v is a vacancy. This method missed its lab check: r²SCAN's shifts of hosts' atoms were a mean 56% off those measured for the same bonds at surfaces, at interfaces and in films, mostly too large at charged defects and too small at neutral ones, and its shifts of guests were 89% off. That of Si–H in silicon had the wrong sign, and no metal's line was checked."], "members": [{"member": "Al_Si–C_O(+1)", "note": "The O is on or near a site of its own, 1.3 Å from the nearest part of the defect, and has 1 C at 1.29 Å and 1 Si at 1.74 Å. With the hole the lowest empty level lies only 0.16 eV in PBEsol above the highest filled one, at this k-point. So some charge may have fallen towards that hole, or another final state may lie close by, and this shift is less sure.", "r²SCAN": 2.71, "HSE06": 2.88, "PBEsol": 2.66}, {"member": "Al_Si–C_O(+3)", "note": "The O is part of the defect itself, on no site of O's own or sharing one, and has 1 C at 1.12 Å. With the hole the lowest empty level lies only 0.03 eV in r²SCAN and 0.03 eV in PBEsol above the highest filled one, at this k-point, and the far atoms feel only part of the charge that they do of a hole in the perfect crystal (70% in r²SCAN and 62% in PBEsol). So some charge may have fallen towards that hole, or another final state may lie close by, and this shift is less sure.", "r²SCAN": 6.43, "HSE06": 6.97, "PBEsol": 6.1}, {"member": "B_Si–C_O(+1)", "note": "The O is on or near a site of its own, 1.3 Å from the nearest part of the defect, and has 1 C at 1.28 Å and 1 Si at 1.76 Å. With the hole the lowest empty level lies only 0.14 eV in r²SCAN and 0.08 eV in PBEsol above the highest filled one, at this k-point, and the far atoms feel only part of the charge that they do of a hole in the perfect crystal (60% in PBEsol). So some charge may have fallen towards that hole, or another final state may lie close by, and this shift is less sure.", "r²SCAN": 3.17, "HSE06": 3.39, "PBEsol": 3.03}], "agreement": {"margin": 0.1, "all methods": {"on_each_member's_sign": {"agree": 3, "disagree": 0}, "on_each_pair's_order": {"agree": 3, "disagree": 0}}, "HSE06 against r²SCAN": {"on_each_member's_sign": {"agree": 3, "disagree": 0}, "on_each_pair's_order": {"agree": 3, "disagree": 0}, "mean_difference": 0.31, "mean_absolute_difference_as_percent_of_the_mean_size": 7.6, "mean_absolute_difference_in_changes_between_members_as_percent_of_their_mean_size": 9.9}, "PBEsol against r²SCAN": {"on_each_member's_sign": {"agree": 3, "disagree": 0}, "on_each_pair's_order": {"agree": 3, "disagree": 0}, "mean_difference": -0.173, "mean_absolute_difference_as_percent_of_the_mean_size": 4.2, "mean_absolute_difference_in_changes_between_members_as_percent_of_their_mean_size": 7.5}}}]}